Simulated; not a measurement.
{"formula": "Rh2In9", "space_group": "P2_1/c", "property": "orbital make-up of the electronic states", "method": {"name": "r²SCAN, with Löwdin's projections of the states", "program": "our DFT code", "known_error": "In our tests on 61 crystals, our DFT code and VASP agreed within 0.05 eV on a centre and 1 point on a share nine times in ten, but another choice of orbitals often changes a share by 10 to 60% of itself, and typically moves a centre by 0.1 eV, or by 0.3 for an early metal's d and 0.7 for a metal's p."}, "notes": ["Our DFT code projects the states on free atoms' orbitals, made orthogonal by Löwdin's method, and our own script averages over energy, so counts and shares are approximate.", "A shell's centre is the mean energy of the middle 80% of its filled states, over all its element's atoms, and its marks are the means around their 10% and 90% points. Its count includes its share of the bonds, so a formally empty shell has one too.", "Energies are from the Fermi level, and states are counted down to −12 eV, or −17 for In 5s and In 5p. A shell may have gaps between its marks, so its centre is a mean and needn't be a level. Weight in a distant band can pull a mark far out, and the centre too.", "Densities of states are of both spins, and are converged to about 5%, except beside narrow peaks and in dips. Those at the Fermi level are averaged over about 0.1 eV, so beside a steep edge they take in its tail.", "The rest of the states lies in shells that aren't named, such as most elements' outer s, or in no orbital, as between the atoms. Most metals' empty p shells aren't projected on, so their neighbours' counts and shares take in part of that weight.", "These states are calculated without spin–orbit coupling, which would split In 5p."], "values": {"filled_shells": {"Rh 4d": {"electrons_per_atom": 8.5, "centre_eV": -2.7, "lower_mark_eV": -4.3, "upper_mark_eV": -1.4}, "In 5s": {"electrons_per_atom": 1.1, "centre_eV": -5.48, "lower_mark_eV": -9.0, "upper_mark_eV": -1.6}, "In 5p": {"electrons_per_atom": 1.9, "centre_eV": -3.72, "lower_mark_eV": -8.1, "upper_mark_eV": -0.8}}, "states_at_the_fermi_level_per_eV_per_atom": 0.3, "mean_states_per_eV_per_atom_in_ranges_from_the_fermi_level": {"−1.5 to 0 eV": 0.42, "−0.3 to 0 eV": 0.3, "0 to 0.3 eV": 0.29, "0 to 1.5 eV": 0.39}, "shares_at_the_fermi_level_percent": {"In 5p": 56, "In 5s": 21, "Rh 4d": 20, "the rest": 4}, "states_at_the_fermi_level_per_eV_per_atom_of_its_element": {"Rh 4d": 0.33, "In 5s": 0.076, "In 5p": 0.21}}, "structure": {"cell": {"a": 7.03, "b": 7.049, "c": 9.746, "beta": 93.12}, "sites": [["Rh", "4e", 0.2607, 0.1241, 0.8332], ["In", "2a", 0, 0, 0], ["In", "4e", 0.0902, 0.7081, 0.2283], ["In", "4e", 0.2103, 0.1164, 0.5469], ["In", "4e", 0.3938, 0.6937, 0.4961], ["In", "4e", 0.4063, 0.0239, 0.2711]], "relaxed_in": "r²SCAN", "starting_structure": "a guess, made by putting other elements into another crystal's structure, and relaxing or resizing it with learned potentials"}, "ground_state": {"method": "r²SCAN", "program": "our DFT code", "energy_above_hull_meV_per_atom": 4, "magnetic_order": "none"}, "notes_on_the_results": {"notes": ["Within 1.5 eV of the Fermi level the density of states, per eV and atom and averaged over about 0.1 eV, is highest (0.72) at the lower end of that range. Within 1.5 eV of the Fermi level it is lowest (0.28) at +0.20 eV."]}, "run_times": {"this_property": ["Our DFT code, r²SCAN single point with density of states (22 atoms, 100 k-points, 700-point k-mesh for the density of states): 4.8 min on 16 vCPUs (Intel Xeon)."]}}